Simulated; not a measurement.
{"material": "P6₃/mmc SrCuAs(0001) on P6₃/mmc MoS₂(0001)", "family": "junctions of semiconductors and insulators", "design": {"substrate": "MoS2", "film": "SrCuAs", "fit": 1}, "method": "One abrupt interface between two stoichiometric slabs in vacuum, at 0 K, with the film strained to the substrate. Indices are on the axes of each space group's standard setting. Each crystal was relaxed beforehand in r²SCAN+rVV10 in VASP. The learned potential PET-MAD ranked its faces and endings, and with D3 chose the arrangement, and but for magnetic metals and some other magnets set the film's thinning and inner displacements and each slab's far face, which DFT holds as they are. r²SCAN+rVV10 in our DFT code (PAW, 480 eV, dipole correction) relaxed up to 6 Å on each side of the interface, and the same atoms of each slab alone, for up to three pairs of endings. The values are those of the pair with the highest work of separation less the cost of its two cuts, which is the potential's less what the bare slabs gain in DFT. Band edges are those of the unstrained bulk crystals in HSE06, plus any spin–orbit shift from r²SCAN in VASP, lined up by the atoms' potentials in each slab's middle, and followed to the interface along any field there.", "check_against_measurements": {"summary": "The valence offsets were compared with published measurements on 103 pairs, whatever face was measured, and the conduction offsets on 40, many of them derived from measured gaps. They were 0.91 and 0.93 eV off (root mean square). Half of the valence offsets were within 0.38 eV, but 19 missed by over 1 eV, and the worst by 3.9 eV. Sorted afterwards, those with a face that is said to be made neutral by a partly filled plane, or with a warning of a field, did no better than predicting no change, and those with a gap of over 6 eV were about 1.2 eV off. The work and the dipole are unchecked. About a fifth of the library was added after this comparison: most of its magnets, ordered alloys and semimetals, every crystal of over 24 atoms, and those with Pr, Nd or a noble gas.", "properties": {"valence offset": {"bar": "missed, with a mean error in a change of 0.92 eV, against a bar of 0.35 and 1.76 for predicting no change", "least_change_taken_as_resolved": "0.95 eV"}, "conduction offset": {"bar": "missed, with a mean error in a change of 0.70 eV, against a bar of 0.35 and 1.42 for predicting no change", "least_change_taken_as_resolved": "0.95 eV"}}}, "warnings": ["Nothing tests how far the two crystals would react in time, or whether this interface could be grown. Other faces, endings or oxygen contents can give very different values."], "caution": "Some of these results are doubtful; see the notes after them.", "substrate": {"formula": "MoS2", "space_group": "P6_3/mmc", "lattice_lengths_A": [3.175, 3.175, 12.402], "face": "(0001)", "cells_in_the_ending": 1, "outer_planes_before_relaxing": "S, Mo at 1.6 Å", "on_the_relaxed_bare_face": "each element's outermost atom lies at a depth of 0.0 Å for S and 1.6 Å for Mo", "hse06_gap_eV": 1.45, "r2scan_rvv10_gap_without_spin_orbit_coupling_eV": 1.01, "spin_orbit_coupling_included": true, "bare_ionisation_energy_eV": 5.73, "bare_electron_affinity_eV": 4.29}, "film": {"formula": "SrCuAs", "space_group": "P6_3/mmc", "lattice_lengths_A": [4.242, 4.242, 8.512], "face": "(0001)", "cells_in_the_ending": 2, "outer_planes_before_relaxing": "Sr, Cu₂As₂ at 2.1 Å", "on_the_relaxed_bare_face": "each element's outermost atom lies at a depth of 0.0 Å for Sr, 1.7 Å for Cu and 1.7 Å for As", "note": "The lattice lengths are the unstrained crystal's, and the bare levels the strained film's.", "hse06_gap_eV": 0.52, "r2scan_rvv10_gap_without_spin_orbit_coupling_eV": 0.11, "spin_orbit_coupling_included": true, "bare_ionisation_energy_eV": 2.26, "bare_electron_affinity_eV": 1.73}, "fit": "4 cells of SrCuAs(0001) on 7 of MoS₂(0001), with [1-210] along [5-4-10], in 61.1 Å² and 156 atoms; the film is strained by −1.0% and −1.0% in the plane and +0.8% along its normal", "values": {"valence_offset_eV": 1.18, "conduction_offset_eV": 0.26, "work_of_separation_J_per_m2": 0.84, "shortest_distance_across_A": 2.94, "interface_dipole_eV": -2.29, "alignment": "staggered (type II), with the lower conduction edge in MoS₂ and the higher valence edge in SrCuAs"}, "standard_errors": {"valence_offset_eV": 0.2, "conduction_offset_eV": 0.2, "interface_dipole_eV": 0.2}, "definitions": {"valence_offset_eV": "The film's valence edge less the substrate's.", "conduction_offset_eV": "The film's conduction edge less the substrate's.", "work_of_separation_J_per_m2": "The energy to part the interface into two relaxed slabs, with the film still strained.", "shortest_distance_across_A": "The shortest distance between an atom of the substrate and one of the film.", "interface_dipole_eV": "How far joining raises the film's levels against the substrate's, from where a common vacuum level puts them.", "standard_errors": "Rough allowances for tied endings, a field in a slab, charge in r²SCAN's bands or a semimetal's gap on the k-mesh. They aren't statistical, and leave out the method's own error."}, "search": ["the learned potential PET-MAD, with D3's dispersion, relaxed 32 placings, and has a work of separation of 1.12 J/m² for this one", "MoS₂ ends, before relaxing and in one cell of its face, in S, Mo at 1.6 Å", "SrCuAs(0001) is made neutral by a partly filled outer plane, and ends, before relaxing and in 2 cells of its face, in Sr, Cu₂As₂ at 2.1 Å"], "other_endings": [], "bonding": "shortest distance across 2.94 Å (Sr–S, the film's atom first); contacts within 1.17 times their covalent radii and 0.7 Å of both atoms' shortest: Sr–S 9.8 per nm² at 2.94–3.22 Å", "structure": {"cell_A": [[-1.587, 8.248, 0.0], [-6.35, -5.499, 0.0], [0.0, 0.0, 64.0]], "symbols": "S Mo S S Mo S S Mo S S Mo S S Mo S S Mo S S Mo S S Mo S S Mo S S Mo S S Mo S S Mo S S Mo S S Mo S S Mo S S Mo S S Mo S S Mo S S Mo S S Mo S S Mo S S Mo S S Mo S S Mo S S Mo S S Mo S S Mo S S Mo S Sr Cu As Cu As Sr Sr Cu As Cu As Sr Sr Cu As Cu As Sr Sr Cu As Cu As Sr Sr Cu As Cu As Sr Sr Cu As Cu As Sr Sr Cu As Cu As Sr Sr Cu As Cu As Sr Sr Cu As Cu As Sr Sr Cu As Cu As Sr Sr Cu As Cu As Sr Sr Cu As Cu As Sr", "substrate_atoms": 84, "positions_from_the_learned_potential_A": [[-3.18, -1.83, 7.39], [-4.76, -0.92, 8.94], [-3.18, -1.83, 10.5], [-4.76, -0.92, 13.55], [-3.17, -1.83, 15.1], [-4.76, -0.92, 16.66], [-3.17, -1.83, 19.75], [-4.76, -0.92, 21.3], [-3.17, -1.83, 22.86], [-4.74, -0.92, 25.86], [-3.16, -1.83, 27.42], [-4.76, -0.9, 28.99], [-4.76, 0.92, 7.39], [-6.35, 1.83, 8.94], [-4.76, 0.92, 10.5], [-6.35, 1.83, 13.55], [-4.76, 0.92, 15.1], [-6.35, 1.83, 16.66], [-4.76, 0.92, 19.75], [-6.35, 1.83, 21.3], [-4.76, 0.92, 22.86], [-6.33, 1.84, 25.85], [-4.74, 0.92, 27.42], [-6.33, 1.83, 28.97], [-1.59, 0.92, 7.39], [-3.18, 1.83, 8.94], [-1.59, 0.92, 10.5], [-3.17, 1.83, 13.55], [-1.59, 0.92, 15.1], [-3.17, 1.83, 16.66], [-1.59, 0.92, 19.75], [-3.17, 1.83, 21.3], [-1.59, 0.92, 22.86], [-3.16, 1.83, 25.85], [-1.57, 0.94, 27.41], [-3.16, 1.83, 28.98], [-3.18, 3.67, 7.39], [-4.76, 4.58, 8.94], [-3.18, 3.67, 10.5], [-4.76, 4.58, 13.55], [-3.17, 3.67, 15.1], [-4.76, 4.58, 16.66], [-3.17, 3.67, 19.75], [-4.76, 4.58, 21.3], [-3.17, 3.67, 22.86], [-4.76, 4.59, 25.86], [-3.18, 3.65, 27.41], [-4.75, 4.57, 28.98], [-6.35, 3.67, 7.39], [-6.35, -3.67, 8.94], [-6.35, 3.67, 10.5], [-6.35, -3.67, 13.55], [-6.35, 3.67, 15.1], [-6.35, -3.67, 16.66], [-6.35, 3.67, 19.75], [-6.35, -3.67, 21.3], [-6.35, 3.67, 22.86], [-6.33, -3.66, 25.85], [-6.35, 3.67, 27.42], [-6.34, -3.66, 28.98], [-6.35, -1.83, 7.39], [-1.59, 4.58, 8.94], [-6.35, -1.83, 10.5], [-1.59, 4.58, 13.55], [-6.35, -1.83, 15.1], [-1.59, 4.58, 16.66], [-6.35, -1.83, 19.75], [-1.59, 4.58, 21.3], [-6.35, -1.83, 22.86], [-1.58, 4.57, 25.85], [-6.33, -1.84, 27.41], [-1.61, 4.56, 28.93], [-1.59, 6.42, 7.39], [-1.59, -0.92, 8.94], [-1.59, 6.42, 10.5], [-1.59, -0.92, 13.55], [-1.59, 6.42, 15.1], [-1.59, -0.92, 16.66], [-1.59, 6.42, 19.75], [-1.59, -0.92, 21.3], [-1.59, 6.42, 22.86], [-1.58, -0.91, 25.85], [-1.57, 6.41, 27.4], [-1.53, -0.89, 28.94], [-6.01, -4.48, 56.61], [-2.79, 4.82, 54.9], [-5.18, 4.33, 54.91], [-2.04, 0.58, 54.76], [-4.4, 0.17, 54.77], [-5.98, -4.39, 52.68], [-2.82, -1.67, 52.7], [-5.19, 4.3, 50.56], [-2.81, 4.76, 50.56], [-4.4, 0.18, 50.56], [-2.02, 0.64, 50.56], [-5.99, -4.4, 48.42], [-2.81, -1.65, 48.42], [-2.81, 4.76, 46.27], [-5.19, 4.3, 46.27], [-2.02, 0.64, 46.27], [-4.4, 0.18, 46.27], [-5.99, -4.4, 44.13], [-2.81, -1.65, 44.13], [-5.19, 4.3, 41.98], [-2.81, 4.76, 41.98], [-4.4, 0.18, 41.98], [-2.02, 0.64, 41.98], [-5.99, -4.4, 39.84], [-2.81, -1.65, 39.84], [-2.81, 4.76, 37.69], [-5.19, 4.3, 37.69], [-2.02, 0.64, 37.69], [-4.4, 0.18, 37.69], [-6.0, -4.39, 35.5], [-2.81, -1.67, 35.52], [-5.21, 4.26, 33.37], [-2.8, 4.76, 33.36], [-4.37, 0.22, 33.47], [-2.02, 0.63, 33.43], [-2.89, -1.71, 31.39], [-3.63, 2.39, 56.61], [-5.17, -2.06, 54.9], [-1.21, 2.96, 54.91], [-6.0, 1.96, 54.76], [-2.02, 7.04, 54.77], [-3.6, 2.48, 52.68], [-6.78, -0.29, 52.7], [-1.22, 2.93, 50.56], [-5.19, -2.11, 50.56], [-2.02, 7.05, 50.56], [-5.99, 2.01, 50.56], [-3.6, 2.47, 48.42], [-6.78, -0.28, 48.42], [-5.19, -2.11, 46.27], [-1.22, 2.93, 46.27], [-5.99, 2.01, 46.27], [-2.02, 7.05, 46.27], [-3.6, 2.47, 44.13], [-6.78, -0.28, 44.13], [-1.22, 2.93, 41.98], [-5.19, -2.11, 41.98], [-2.02, 7.05, 41.98], [-5.99, 2.01, 41.98], [-3.6, 2.47, 39.84], [-6.78, -0.28, 39.84], [-5.19, -2.11, 37.69], [-1.22, 2.93, 37.69], [-5.99, 2.01, 37.69], [-2.02, 7.05, 37.69], [-3.59, 2.49, 35.5], [-6.79, -0.29, 35.53], [-1.25, 2.88, 33.32], [-5.21, -2.11, 33.4], [-2.01, 7.09, 33.44], [-5.99, 2.02, 33.54], [-6.69, -0.13, 31.44]], "relaxed_positions_A": [[-3.18, -1.83, 7.39], [-4.76, -0.92, 8.94], [-3.18, -1.83, 10.5], [-4.76, -0.92, 13.55], [-3.17, -1.83, 15.1], [-4.76, -0.92, 16.66], [-3.17, -1.83, 19.75], [-4.76, -0.92, 21.3], [-3.17, -1.83, 22.86], [-4.75, -0.92, 25.91], [-3.16, -1.83, 27.46], [-4.76, -0.91, 29.03], [-4.76, 0.92, 7.39], [-6.35, 1.83, 8.94], [-4.76, 0.92, 10.5], [-6.35, 1.83, 13.55], [-4.76, 0.92, 15.1], [-6.35, 1.83, 16.66], [-4.76, 0.92, 19.75], [-6.35, 1.83, 21.3], [-4.76, 0.92, 22.86], [-6.33, 1.84, 25.9], [-4.74, 0.93, 27.45], [-6.34, 1.83, 29.0], [-1.59, 0.92, 7.39], [-3.18, 1.83, 8.94], [-1.59, 0.92, 10.5], [-3.17, 1.83, 13.55], [-1.59, 0.92, 15.1], [-3.17, 1.83, 16.66], [-1.59, 0.92, 19.75], [-3.17, 1.83, 21.3], [-1.59, 0.92, 22.86], [-3.17, 1.83, 25.88], [-1.58, 0.95, 27.45], [-3.16, 1.83, 29.02], [-3.18, 3.67, 7.39], [-4.76, 4.58, 8.94], [-3.18, 3.67, 10.5], [-4.76, 4.58, 13.55], [-3.17, 3.67, 15.1], [-4.76, 4.58, 16.66], [-3.17, 3.67, 19.75], [-4.76, 4.58, 21.3], [-3.17, 3.67, 22.86], [-4.76, 4.59, 25.9], [-3.18, 3.64, 27.44], [-4.75, 4.57, 29.01], [-6.35, 3.67, 7.39], [-6.35, -3.67, 8.94], [-6.35, 3.67, 10.5], [-6.35, -3.67, 13.55], [-6.35, 3.67, 15.1], [-6.35, -3.67, 16.66], [-6.35, 3.67, 19.75], [-6.35, -3.67, 21.3], [-6.35, 3.67, 22.86], [-6.33, -3.66, 25.89], [-6.36, 3.68, 27.46], [-6.35, -3.66, 29.02], [-6.35, -1.83, 7.39], [-1.59, 4.58, 8.94], [-6.35, -1.83, 10.5], [-1.59, 4.58, 13.55], [-6.35, -1.83, 15.1], [-1.59, 4.58, 16.66], [-6.35, -1.83, 19.75], [-1.59, 4.58, 21.3], [-6.35, -1.83, 22.86], [-1.58, 4.56, 25.89], [-6.34, -1.85, 27.45], [-1.61, 4.56, 28.97], [-1.59, 6.42, 7.39], [-1.59, -0.92, 8.94], [-1.59, 6.42, 10.5], [-1.59, -0.92, 13.55], [-1.59, 6.42, 15.1], [-1.59, -0.92, 16.66], [-1.59, 6.42, 19.75], [-1.59, -0.92, 21.3], [-1.59, 6.42, 22.86], [-1.58, -0.91, 25.9], [-1.56, 6.4, 27.43], [-1.53, -0.89, 28.97], [-6.03, -4.49, 56.68], [-2.8, 4.81, 54.96], [-5.2, 4.32, 54.98], [-2.05, 0.57, 54.83], [-4.42, 0.16, 54.83], [-6.0, -4.4, 52.74], [-2.83, -1.68, 52.77], [-5.21, 4.29, 50.63], [-2.82, 4.75, 50.63], [-4.41, 0.17, 50.63], [-2.03, 0.63, 50.63], [-6.0, -4.41, 48.49], [-2.82, -1.66, 48.49], [-2.82, 4.75, 46.34], [-5.21, 4.29, 46.34], [-2.03, 0.63, 46.34], [-4.41, 0.17, 46.34], [-6.0, -4.41, 44.19], [-2.82, -1.66, 44.19], [-5.21, 4.29, 42.05], [-2.82, 4.75, 42.05], [-4.41, 0.17, 42.05], [-2.03, 0.63, 42.05], [-6.0, -4.41, 39.9], [-2.82, -1.66, 39.9], [-2.82, 4.75, 37.76], [-5.21, 4.29, 37.76], [-2.03, 0.63, 37.76], [-4.41, 0.17, 37.76], [-6.01, -4.39, 35.57], [-2.82, -1.67, 35.6], [-5.22, 4.24, 33.36], [-2.81, 4.76, 33.39], [-4.4, 0.18, 33.51], [-2.03, 0.64, 33.48], [-2.88, -1.69, 31.46], [-3.65, 2.39, 56.68], [-5.18, -2.06, 54.96], [-1.23, 2.95, 54.98], [-6.02, 1.95, 54.83], [-2.03, 7.04, 54.83], [-3.62, 2.47, 52.74], [-6.8, -0.3, 52.77], [-1.24, 2.92, 50.63], [-5.21, -2.12, 50.63], [-2.03, 7.04, 50.63], [-6.0, 2.0, 50.63], [-3.62, 2.46, 48.49], [-6.79, -0.29, 48.49], [-5.21, -2.12, 46.34], [-1.24, 2.92, 46.34], [-6.0, 2.0, 46.34], [-2.03, 7.04, 46.34], [-3.62, 2.46, 44.19], [-6.79, -0.29, 44.19], [-1.24, 2.92, 42.05], [-5.21, -2.12, 42.05], [-2.03, 7.04, 42.05], [-6.0, 2.0, 42.05], [-3.62, 2.46, 39.9], [-6.79, -0.29, 39.9], [-5.21, -2.12, 37.76], [-1.24, 2.92, 37.76], [-6.0, 2.0, 37.76], [-2.03, 7.04, 37.76], [-3.6, 2.48, 35.57], [-6.8, -0.3, 35.61], [-1.26, 2.86, 33.3], [-5.22, -2.11, 33.44], [-2.04, 7.05, 33.47], [-5.99, 2.03, 33.57], [-6.68, -0.12, 31.48]], "largest_force_eV_per_A": 0.02}, "notes_on_the_results": {"warnings": ["Alone, the slab of SrCuAs has states deep in its gap, as a face that isn't fully reconstructed does. Its bare levels, the dipole and the work may therefore be far from a real surface's, and so may the line-up where the crystals hardly bond.", "In r²SCAN's narrower gaps the two crystals' bands overlap, so charge that passes between them may make the offsets too small."]}, "run_times": ["structure search with the learned potential PET-MAD and D3 (156 atoms): 146 s on 16 vCPUs (AMD EPYC).", "r²SCAN+rVV10 potentials and edges of a bulk crystal in our DFT code, 2 runs (6 atoms): 5 to 8 s each on 16 vCPUs (AMD EPYC, Intel Xeon).", "HSE06 band edges of a bulk crystal in our DFT code, 2 runs (6 atoms): 6 to 10 s each on 16 vCPUs (AMD EPYC).", "r²SCAN+rVV10 relaxation of a slab in our DFT code, 2 runs (72 to 156 atoms): 294 to 2,916 s each on 16 vCPUs (AMD EPYC).", "r²SCAN+rVV10 single point of a slab in our DFT code (156 atoms): 1,650 s on 60 vCPUs (Intel Xeon).", "r²SCAN+rVV10 relaxation of a slab in our DFT code (84 atoms): 26 s on 16 vCPUs (AMD EPYC).", "r²SCAN+rVV10 single point of a slab in our DFT code (84 atoms): 45 s on 16 vCPUs (AMD EPYC).", "r²SCAN+rVV10 single point of a slab in our DFT code (72 atoms): 1,100 s on 16 vCPUs (Intel Xeon)."]}